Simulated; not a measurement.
{"formula": "Sr4In3Si", "space_group": "Pmm2", "property": "Bader charges", "method": {"name": "r²SCAN, with Bader's analysis of the density", "program": "our DFT code", "known_error": "In our tests on over 100 crystals, our DFT code's and VASP's mean charges of an element differed by 0.01 e in the median, and by about 0.3 e at most, in perchlorates, where our DFT code's match a calculation with all the electrons."}, "notes": ["Sites are numbered by element in the order of the structure's list, and are given only where an element's atoms differ by 0.05 e or more.", "A Bader charge is not an oxidation state: in a salt it's usually smaller, and in an alloy it also counts how the atoms share the space.", "Our own script averages the atoms' charges, and gives any maximum of the density on a bond between two like atoms of a non-metal or metalloid to those atoms.", "Electrons between the atoms, as in an electride, count as an atom's unless the density has a maximum there."], "caution": "The crystal's structure or ground state is in some doubt; see the notes after the results.", "values": {"mean_charges_e": {"Sr": 1.33, "In": -1.22, "Si": -1.65}, "charges_of_unlike_sites_e": {"In1": -1.32, "In2": -1.06, "In3": -1.29}, "mean_basin_volumes_Å3": {"Sr": 23.2, "In": 45.7, "Si": 42.6}}, "structure": {"cell": {"a": 4.643, "b": 4.738, "c": 12.385}, "sites": [["Sr", "1a", 0, 0, 0], ["Sr", "1b", 0, 0.5, 0.4895], ["Sr", "1c", 0.5, 0, 0.2657], ["Sr", "1d", 0.5, 0.5, 0.7917], ["In", "1a", 0, 0, 0.7111], ["In", "1b", 0, 0.5, 0.1991], ["In", "1c", 0.5, 0, 0.5639], ["Si", "1d", 0.5, 0.5, 0.0663]], "relaxed_in": "r²SCAN", "starting_structure": "a guess, made by putting other elements into a known structure and scaling its cell"}, "ground_state": {"method": "r²SCAN", "program": "our DFT code", "energy_above_hull_meV_per_atom": 27, "magnetic_order": "antiferromagnetic"}, "notes_on_the_results": {"notes": ["The remaining notes are on the crystal's structure and ground state.", "Only some starts reach its moments, and DFT often gives such a metal moments that the real one lacks, so this one's may not be real."]}, "run_times": {"this_property": ["Our DFT code, r²SCAN single point with Bader charges, 2 runs (16 atoms, 168 k-points, spin-polarised): 85 to 98 s each on 16 vCPUs (AMD EPYC)."]}}